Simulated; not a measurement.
{"title": "Ordered monolayers of R–NH₂ (R = phenyl) on bare Ir(111)", "method": "Plane-wave PAW DFT in VASP 6.6.1, at 0 K with no vibrations. rev-vdW-DF2 relaxed the structures, and r²SCAN+rVV10, optB88-vdW and BEEF-vdW are single points on those. The three vdW-DFs use VASP's recommended PAW datasets at 500 eV, and r²SCAN+rVV10 harder ones at 600 eV. The single points have real-space projectors, a dipole correction and on a metal a finer mesh of k-points than the relaxations. Smearing is Gaussian, of 0.15 eV on a metal and otherwise 0.03, and energies are extrapolated to none. At each density, rigid molecules with extended chains were packed from random starts, the learned potential PET-MAD-S with D3 relaxed and varied the best of those, and DFT relaxed the lowest few. The free molecule is the lowest of up to four conformers, with its chain extended. Further searches started with a ring lying flat on the face, and at each density also with an upright molecule beside it. That one was free to leave the face.", "known_errors": "This kind of calculation missed our marks against measured monolayers, each of which was compared at its measured density, or else at the one with the lowest energy per molecule. For 33 layers the change of work function was off by 0.5 to 0.6 eV (69 to 87%, by the functional), mostly too negative, which is about as poor as guessing one value. Only 8 of those were measured from a clean face, and there rev-vdW-DF2 was off by 0.4 eV (56%). The tilts of 22 were off by 23° (109%), mostly too large. The thicknesses of 13 were off by 18%, and the densities of 18 by 19%, both mostly too small. The energies are unchecked. A second, harder search of 55 random layers found a packing over 0.1 eV lower for 3 of them, by up to 0.3 eV (16%). It moved their changes of work function, which depend strongly on the packing, by about 0.14 eV (12%) on average, and by up to 1.6 eV. Finer k-points moved 16 layers' energies by at most 0.02 eV (0.3% on average). The layer is a perfect crystal with at most three molecules in its cell, on a flat face. So small a cell can space the heads unevenly, which overstates a layer's crowding. A real layer has disordered chains, domains and pinholes, and may rebuild the face, as thiolates do on Cu, Ag and Au by binding adatoms. The search started from the stated form of the head, with acidic protons free to move, so another form may be lower. No barrier to forming the layer, or to its falling apart, was calculated. The energies leave out the entropy that a gas loses on binding, and any solvent, so they don't by themselves say which density forms. ", "face": {"name": "bare Ir(111)", "made": "The slab was cut from the bulk crystal, with 4 atomic layers. The lowest 2 are held at the bulk's places. It keeps the lattice constants of r²SCAN+rVV10, and was relaxed again in each layer's own cell."}, "molecule": {"formula": "C₆H₇N", "smiles": "Nc1ccccc1", "R": "phenyl"}, "equation": "R–NH₂ → RNH₂*", "notation": "* marks what is on the face, and a negative energy is downhill from the clean face and the gas. A tilt is from the face's normal, and the thickness runs from the clean face's highest atom to each molecule's highest, both other than H, and is averaged over the cell's molecules. The change of work function is that of the vacuum level over the face, against that under the slab.", "layers": [{"molecules_per_nm²": 5.24, "area_per_molecule_Å²": 19.1, "molecules_in_the_cell": 2, "k_points": "6×8", "energy_of_the_equation_per_molecule_eV": {"rev-vdW-DF2": -1.01, "r²SCAN+rVV10": -1.19}, "energy_per_area_in_rev-vdW-DF2_eV_per_nm²": -5.3, "work_function_of_the_clean_slab_eV": {"rev-vdW-DF2": 5.79, "r²SCAN+rVV10": 5.65, "optB88-vdW": 5.78, "BEEF-vdW": 5.72}, "tilt_of_each_tail_degrees": [70, 56], "thickness_Å": 5.1, "each_molecule's_bonds_to_the_face_Å": ["C–Ir 2.14, N–Ir 2.14, C–Ir 2.19, C–Ir 2.20, C–Ir 2.24", "none"], "packings_relaxed_with_the_potential": 80, "DFT's_other_packings_above_it_eV_per_molecule": [0.02, 0.04, 0.06], "doubts": ["Some of these results are doubtful; see the notes after them."], "notes_on_the_results": {"doubts": ["Not every molecule has a bond to the face, going by distances.", "A ring has leant over, and binds the metal through its own carbons, so its values are unlike an upright layer's, which in BEEF-vdW is often the lower."]}}, {"molecules_per_nm²": 4.49, "area_per_molecule_Å²": 22.3, "molecules_in_the_cell": 2, "k_points": "7×7", "energy_of_the_equation_per_molecule_eV": {"rev-vdW-DF2": -1.33, "r²SCAN+rVV10": -1.52, "optB88-vdW": -1.26}, "energy_per_area_in_rev-vdW-DF2_eV_per_nm²": -6.0, "work_function_of_the_clean_slab_eV": {"rev-vdW-DF2": 5.79, "r²SCAN+rVV10": 5.64, "optB88-vdW": 5.78, "BEEF-vdW": 5.72}, "tilt_of_each_tail_degrees": [87, 72], "thickness_Å": 4.1, "each_molecule's_bonds_to_the_face_Å": ["none"], "packings_relaxed_with_the_potential": 80, "DFT's_other_packings_above_it_eV_per_molecule": [0.34], "doubts": ["Some of these results are doubtful; see the notes after them."], "notes_on_the_results": {"doubts": ["Not every molecule has a bond to the face, going by distances.", "A ring has leant over, and binds the metal through its own carbons, so its values are unlike an upright layer's, which in BEEF-vdW is often the lower."]}}, {"molecules_per_nm²": 3.93, "area_per_molecule_Å²": 25.5, "molecules_in_the_cell": 2, "k_points": "6×6", "energy_of_the_equation_per_molecule_eV": {"rev-vdW-DF2": -1.41, "r²SCAN+rVV10": -1.62, "optB88-vdW": -1.32}, "energy_per_area_in_rev-vdW-DF2_eV_per_nm²": -5.5, "work_function_of_the_clean_slab_eV": {"rev-vdW-DF2": 5.8, "r²SCAN+rVV10": 5.65, "optB88-vdW": 5.78, "BEEF-vdW": 5.73}, "tilt_of_each_tail_degrees": [87, 49], "thickness_Å": 4.2, "each_molecule's_bonds_to_the_face_Å": ["C–Ir 2.16, C–Ir 2.16, C–Ir 2.17, C–Ir 2.22, C–Ir 2.22, N–Ir 2.22, C–Ir 2.22", "none"], "packings_relaxed_with_the_potential": 80, "DFT's_other_packings_above_it_eV_per_molecule": [0.16, 0.17], "doubts": ["Some of these results are doubtful; see the notes after them."], "notes_on_the_results": {"doubts": ["Not every molecule has a bond to the face, going by distances.", "A ring has leant over, and binds the metal through its own carbons, so its values are unlike an upright layer's, which in BEEF-vdW is often the lower."]}}], "between_the_densities": {"molecules_per_nm²_with_the_lowest_energy_per_molecule": {"rev-vdW-DF2": 3.93, "r²SCAN+rVV10": 3.93, "optB88-vdW": 3.93, "BEEF-vdW": 4.49}, "one_density_is_within_0.05_eV_of_the_lowest_in_every_method": true, "energy_of_each_added_molecule_eV": {"from 3.93 to 4.49 per nm²": {"rev-vdW-DF2": -0.8, "r²SCAN+rVV10": -0.9, "optB88-vdW": -0.9, "BEEF-vdW": -0.7}, "from 4.49 to 5.24 per nm²": {"rev-vdW-DF2": 0.9, "r²SCAN+rVV10": 0.8, "optB88-vdW": 0.5, "BEEF-vdW": 1.4}}, "note": "An added molecule's energy is a small difference between two layers, which magnifies their errors several times."}, "structure_of_one_layer": {"molecules_per_nm²": 4.49, "cell_Å": [[-5.422, -4.695, 0.0], [1.355, -7.043, 0.0], [0.0, 0.0, 30.0]], "atoms_Å": ["Ir 0.00 -3.13 1.00 held", "Ir -4.07 -8.61 3.21 held", "Ir -2.72 -9.39 5.42", "Ir -2.73 -3.16 7.58", "Ir 0.00 -7.83 1.00 held", "Ir 0.00 -1.57 3.21 held", "Ir -4.06 -7.05 5.43", "Ir -2.66 -7.83 7.78", "Ir -4.07 -5.48 1.00 held", "Ir -2.71 -6.26 3.21 held", "Ir -1.34 -7.07 5.45", "Ir -0.00 -7.81 7.67", "Ir -4.07 -10.17 1.00 held", "Ir -4.07 -3.91 3.21 held", "Ir -2.72 -4.71 5.41", "Ir -1.36 -5.47 7.57", "Ir -2.71 -3.13 1.00 held", "Ir -1.36 -3.91 3.21 held", "Ir 0.00 -4.69 5.42", "Ir -4.09 -10.13 7.75", "Ir -2.71 -7.83 1.00 held", "Ir -1.36 -8.61 3.21 held", "Ir -1.36 -2.35 5.42", "Ir -0.05 -3.12 7.69", "Ir -1.36 -5.48 1.00 held", "Ir 0.00 -6.26 3.21 held", "Ir 1.36 -7.04 5.48", "Ir -4.03 -5.46 7.69", "N -6.45 -6.02 9.79", "C -5.31 -6.92 9.67", "C -4.03 -6.19 9.72", "C -2.86 -7.10 9.81", "C -2.98 -8.53 9.83", "C -4.27 -9.26 9.79", "C -5.45 -8.36 9.78", "H -7.27 -6.51 10.14", "H -6.23 -5.22 10.39", "H -4.01 -5.34 10.42", "H -1.93 -6.65 10.19", "H -2.16 -9.14 10.21", "H -4.34 -10.10 10.51", "H -6.41 -8.76 10.12", "N -2.59 -3.46 12.22", "C -1.89 -2.38 12.73", "C -0.50 -2.47 12.95", "C 0.22 -1.35 13.38", "C -0.42 -0.12 13.59", "C -1.80 -0.04 13.37", "C -2.53 -1.14 12.95", "H -3.60 -3.47 12.35", "H -2.16 -4.38 12.30", "H 0.02 -3.42 12.78", "H 1.30 -1.45 13.56", "H 0.14 0.74 13.97", "H -2.32 0.91 13.57", "H -3.61 -1.06 12.77"]}, "run_times": ["rev-vdW-DF2 relaxation of a molecule in VASP, with the learned potential PET-MAD-S choosing the steps (14 atoms): 173 s on 32 vCPUs (AMD EPYC).", "single points of a molecule in VASP, in rev-vdW-DF2, optB88-vdW, BEEF-vdW (14 atoms): 214 s on 32 vCPUs (AMD EPYC).", "single points of a molecule in VASP, in r²SCAN+rVV10 (14 atoms): 139 s on 32 vCPUs (AMD EPYC).", "search over packings with the learned potential PET-MAD-S and D3, 9 runs (52 to 60 atoms): 288 to 495 s each on 32 vCPUs (AMD EPYC, Intel Xeon).", "rev-vdW-DF2 relaxation in VASP, with the learned potential PET-MAD-S choosing the steps, 12 runs (52 to 60 atoms): 594 to 4,558 s each on 32 vCPUs (AMD EPYC, Intel Xeon).", "rev-vdW-DF2 relaxation in VASP, with the learned potential PET-MAD-S choosing the steps, 11 runs (24 to 32 atoms): 561 to 1,521 s each on 16 vCPUs (AMD EPYC, Intel Xeon).", "single points in VASP, in rev-vdW-DF2, optB88-vdW, BEEF-vdW, 6 runs (52 to 60 atoms): 1,648 to 2,540 s each on 32 vCPUs (AMD EPYC, Intel Xeon).", "single points in VASP, in rev-vdW-DF2, optB88-vdW, BEEF-vdW, 6 runs (24 to 32 atoms): 1,215 to 2,717 s each on 16 vCPUs (AMD EPYC, Intel Xeon).", "single points in VASP, in r²SCAN+rVV10, 6 runs (24 to 60 atoms): 2,589 to 6,205 s each on 32 vCPUs (AMD EPYC, Intel Xeon).", "single points in VASP, in rev-vdW-DF2, with spin, 3 runs (52 to 60 atoms): 499 to 809 s each on 32 vCPUs (AMD EPYC, Intel Xeon)."]}